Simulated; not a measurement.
{"series": "Adsorption of the compounds M(NMe2)4 on bare GaN(10-10)", "what_changes": "the central atom M", "about": "These values are gathered from the members' own records, and the series may have further members that aren't given here. A pair of members is compared in the methods that have both. The methods disagree on it if two put it in opposite orders, each by more than any stated margin, and it's otherwise too close to tell if one is within that margin. Signs are counted likewise. A percentage is null where the mean size is within the margin. Agreement between methods doesn't show that they're right.", "quantities": [{"quantity": "adsorption energy, in eV", "methods_and_checks": ["Plane-wave PAW DFT, with one adsorbate in a periodic slab's cell. A learned potential proposed the poses, r²SCAN+rVV10 relaxed the best, and the other functionals took its lowest structure, which they relaxed again on metals and left as it was elsewhere, so another form may be lower in them. Each value is for the lowest structure found in which the adsorbate stays whole, counted from the clean slab and the free adsorbate, and is negative for binding. A member that reacted in every start, or in effect in its lowest structure, is missing. Reactions weren't searched for and no barrier was calculated, so a member with no remark on a lower product may be only metastable too. Members can also differ in their cell, as each one's coverage shows, and unlike surfaces in their slab's thickness and in how fully they're ended."], "members": [{"member": "Ti(NMe2)4", "note": "1.0 per nm²; Ti bonded to the surface's N at 2.02 Å, with 2 Ti–N bonds much stretched; its class is unchecked against measurements; its own record has a doubt", "r²SCAN+rVV10": -4.08, "rev-vdW-DF2": -3.45, "RPBE-D3": -3.64, "HSE06-D3": -4.29, "ωB97M-V": -4.33}, {"member": "Zr(NMe2)4", "note": "0.6 per nm²; Zr bonded to the surface's N at 2.24 Å, with 2 Zr–N bonds much stretched; its class is unchecked against measurements; its own record has a doubt", "r²SCAN+rVV10": -4.94, "rev-vdW-DF2": -4.24, "RPBE-D3": -4.17, "HSE06-D3": -5.09, "ωB97M-V": -5.26}, {"member": "Sn(NMe2)4", "note": "1.0 per nm²; Sn bonded to the surface's N at 2.12 Å; its class is unchecked against measurements", "r²SCAN+rVV10": -4.74, "rev-vdW-DF2": -4.14, "RPBE-D3": -4.13, "HSE06-D3": -4.9, "ωB97M-V": -4.92}, {"member": "Hf(NMe2)4", "note": "0.6 per nm²; Hf bonded to the surface's N at 2.15 Å; its class is unchecked against measurements", "r²SCAN+rVV10": -4.76, "rev-vdW-DF2": -4.11, "RPBE-D3": -4.16, "HSE06-D3": -4.99, "ωB97M-V": -5.06}], "agreement": {"margin": 0.05, "all methods": {"on_each_member's_sign": {"agree": 4, "disagree": 0}, "on_each_pair's_order": {"agree": 3, "disagree": 0, "too_close_to_tell": 3}}, "rev-vdW-DF2 against r²SCAN+rVV10": {"on_each_member's_sign": {"agree": 4, "disagree": 0}, "on_each_pair's_order": {"agree": 5, "disagree": 0, "too_close_to_tell": 1}, "mean_difference": 0.645, "mean_absolute_difference_as_percent_of_the_mean_size": 13.9, "mean_absolute_difference_in_changes_between_members_as_percent_of_their_mean_size": 12.3}, "RPBE-D3 against r²SCAN+rVV10": {"on_each_member's_sign": {"agree": 4, "disagree": 0}, "on_each_pair's_order": {"agree": 3, "disagree": 0, "too_close_to_tell": 3}, "mean_difference": 0.605, "mean_absolute_difference_as_percent_of_the_mean_size": 13.1, "mean_absolute_difference_in_changes_between_members_as_percent_of_their_mean_size": 38.5}, "HSE06-D3 against r²SCAN+rVV10": {"on_each_member's_sign": {"agree": 4, "disagree": 0}, "on_each_pair's_order": {"agree": 5, "disagree": 0, "too_close_to_tell": 1}, "mean_difference": -0.188, "mean_absolute_difference_as_percent_of_the_mean_size": 4.0, "mean_absolute_difference_in_changes_between_members_as_percent_of_their_mean_size": 11.2}, "ωB97M-V against r²SCAN+rVV10": {"on_each_member's_sign": {"agree": 4, "disagree": 0}, "on_each_pair's_order": {"agree": 5, "disagree": 0, "too_close_to_tell": 1}, "mean_difference": -0.262, "mean_absolute_difference_as_percent_of_the_mean_size": 5.7, "mean_absolute_difference_in_changes_between_members_as_percent_of_their_mean_size": 18.1}}}]}